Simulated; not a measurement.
{"material": "amorphous As₂₅Si₁₆Ga₁₂Te₃₃.₈Se₁₃.₂", "family": "chalcogenide glasses", "design": {"Ge": 0, "As": 25, "Sb": 0, "Si": 16, "Ga": 12, "chalcogens": {"Te": 72, "Se": 28}}, "nominal_atomic_percent": {"As": 25, "Si": 16, "Ga": 12, "Te": 33.84, "Se": 13.16}, "method": "One small cell of this glass, which a learned potential quenched from the melt. r²SCAN-D3 in the DFT code relaxed the atoms without spin, in a cell whose volume the potential had set, and HSE06 was run on the result. A gap lies between a cell's highest filled and lowest empty levels at Γ. The gap without tail states leaves about four orbitals per hundred atoms out of each band. The formation energy is from the elements' crystals, with no correction. The quench is many orders of magnitude faster than any real melt's, and the glass has no hydrogen or pores, so a deposited film may be denser or lighter. This composition may crystallise or unmix when it is really melted. In tests r²SCAN-D3 lowered the potential's resting cells by 20 to 75 meV/atom, so the potential's structures are approximate.", "check_against_measurements": "None of these values has been checked against measurements.", "atoms_in_the_cell": {"As": 20, "Ga": 10, "Se": 10, "Si": 13, "Te": 27}, "shows_crystalline_order": false, "formation_energy_ev_per_atom": -0.078, "r2scan_gap_ev": 0.632, "r2scan_gap_without_tail_states_ev": 1.315, "hse06_gap_ev": 0.971, "hse06_gap_without_tail_states_ev": 1.721, "relaxation": {"converged": true, "steps": 24, "energy_change_ev": -1.912, "largest_force_left_ev_per_angstrom": 0.025}, "structure_from_the_learned_potential": {"cubic_cell_side_angstrom": 13.553, "positions_angstrom": {"As": [[8.735, 3.432, 12.447], [10.162, 9.102, 8.694], [12.071, 10.136, 7.524], [7.69, 2.305, 0.893], [5.88, 12.895, 3.856], [10.118, 6.228, 5.797], [12.719, 10.781, 9.996], [4.441, 1.036, 2.778], [3.474, 12.442, 3.471], [2.912, 8.673, 9.308], [7.607, 4.33, 8.76], [4.275, 6.828, 12.752], [8.389, 9.047, 3.59], [3.682, 2.742, 13.299], [13.456, 4.867, 5.291], [12.767, 9.379, 0.869], [2.808, 13.231, 5.721], [10.508, 9.911, 4.541], [5.203, 0.107, 6.13], [7.102, 0.698, 10.635]], "Ga": [[6.117, 6.304, 8.526], [8.212, 4.745, 6.415], [11.62, 12.512, 12.7], [10.677, 0.062, 9.166], [1.059, 4.644, 3.142], [1.428, 7.732, 7.471], [5.118, 10.712, 0.546], [9.638, 7.4, 2.238], [4.746, 3.522, 11.133], [11.154, 11.839, 3.093]], "Se": [[4.842, 10.056, 6.515], [5.035, 1.528, 9.863], [10.773, 10.861, 0.838], [11.195, 1.296, 12.813], [8.15, 11.371, 6.6], [9.545, 4.999, 2.309], [3.353, 12.272, 13.423], [0.223, 11.738, 12.165], [12.903, 6.849, 8.819], [6.878, 8.523, 9.141]], "Si": [[4.14, 6.957, 1.604], [6.06, 11.78, 7.432], [10.659, 6.88, 8.036], [11.853, 7.827, 12.767], [6.703, 0.518, 13.217], [8.216, 9.205, 7.399], [9.934, 5.155, 0.072], [5.694, 3.646, 0.669], [2.801, 11.049, 6.676], [4.498, 0.589, 0.42], [8.263, 7.746, 5.569], [12.81, 8.453, 10.649], [12.855, 1.264, 3.548]], "Te": [[2.232, 5.513, 6.292], [8.571, 1.27, 8.233], [12.058, 8.157, 3.179], [5.318, 5.025, 2.732], [6.269, 11.813, 9.981], [12.137, 1.793, 10.518], [9.305, 7.65, 13.083], [1.612, 8.188, 11.547], [7.489, 11.912, 0.631], [7.634, 2.798, 4.789], [6.609, 5.179, 12.361], [1.219, 9.486, 5.49], [9.758, 5.297, 9.783], [4.919, 9.105, 2.637], [0.405, 2.582, 1.731], [2.165, 11.212, 9.121], [0.134, 12.429, 3.255], [6.059, 6.479, 5.837], [10.377, 0.757, 3.31], [10.001, 11.64, 10.801], [3.851, 5.375, 9.487], [11.902, 12.682, 7.023], [5.183, 2.803, 6.013], [1.643, 6.875, 1.925], [5.511, 9.009, 12.146], [12.401, 5.355, 13.058], [13.332, 2.283, 5.826]]}}, "structure_relaxed_by_dft": {"cubic_cell_side_angstrom": 13.553, "positions_angstrom": {"As": [[9.221, 3.143, 12.505], [10.294, 9.149, 8.635], [12.097, 10.137, 7.207], [7.838, 2.288, 0.839], [5.908, 13.052, 3.738], [10.078, 6.13, 5.858], [12.934, 10.666, 9.467], [4.397, 1.237, 2.818], [3.464, 12.554, 3.319], [3.027, 8.266, 9.284], [7.741, 4.428, 9.051], [4.398, 6.778, 12.978], [8.316, 8.871, 3.544], [3.802, 3.118, 13.536], [13.246, 4.927, 5.112], [12.894, 9.862, 0.385], [2.638, 13.192, 5.613], [10.403, 9.834, 4.572], [5.087, 0.054, 6.043], [6.798, 0.653, 10.622]], "Ga": [[6.354, 6.42, 8.674], [8.289, 4.635, 6.674], [11.117, 12.432, 12.605], [10.427, 13.466, 9.161], [0.858, 4.587, 3.011], [1.618, 7.454, 7.347], [4.993, 10.76, 0.505], [9.859, 7.319, 2.395], [4.658, 3.815, 11.306], [11.059, 11.759, 3.158]], "Se": [[4.78, 10.153, 6.663], [4.841, 1.881, 9.956], [10.674, 10.76, 0.875], [11.223, 1.504, 12.836], [8.122, 11.408, 6.719], [9.903, 4.88, 2.35], [3.363, 12.48, 13.344], [13.399, 11.795, 12.499], [12.998, 6.733, 8.635], [7.021, 8.661, 9.228]], "Si": [[4.364, 7.01, 1.817], [6.034, 11.885, 7.484], [10.705, 6.909, 8.006], [11.969, 7.972, 12.484], [6.685, 0.574, 13.202], [8.302, 9.197, 7.411], [10.282, 5.072, 0.123], [5.984, 3.832, 0.653], [2.641, 11.008, 6.652], [4.484, 0.812, 0.406], [8.254, 7.674, 5.6], [12.92, 8.402, 10.321], [12.754, 1.166, 3.521]], "Te": [[2.087, 5.117, 6.227], [8.277, 1.184, 8.32], [12.113, 8.27, 3.301], [5.884, 5.198, 2.771], [5.574, 11.969, 9.952], [12.156, 1.479, 10.441], [9.488, 7.513, 13.144], [1.576, 8.026, 11.442], [7.375, 11.957, 0.633], [7.987, 2.355, 5.268], [6.677, 5.391, 12.308], [1.423, 9.224, 5.414], [10.059, 5.245, 9.793], [4.642, 9.341, 2.704], [0.717, 2.326, 1.859], [1.999, 11.143, 9.137], [0.074, 12.334, 3.504], [6.063, 6.356, 5.992], [10.345, 0.725, 2.872], [9.395, 11.784, 10.854], [3.904, 5.541, 9.359], [11.625, 12.718, 6.953], [5.421, 2.645, 6.24], [1.846, 6.77, 2.017], [5.145, 9.059, 12.091], [12.71, 5.567, 13.035], [12.715, 2.428, 5.739]]}}, "run_times": ["a learned potential's quench at 0.5 K/ps in LAMMPS, 4 melts to a run, 4 runs (399 to 401 atoms): 6,532 to 7,281 s each on 4 vCPUs (AMD EPYC).", "a learned potential's quench of 6 small cells in LAMMPS (81 atoms): 276 s on 4 vCPUs (AMD EPYC).", "r²SCAN-D3 relaxation, 6 runs (80 to 82 atoms): 106 to 595 s each on 16 vCPUs (AMD EPYC, Intel Xeon).", "r²SCAN-D3 single point, 6 runs (80 to 82 atoms): 12 to 55 s each on 16 vCPUs (AMD EPYC, Intel Xeon).", "HSE06 single point, 6 runs (80 to 82 atoms): 37 to 63 s each on 16 vCPUs (AMD EPYC, Intel Xeon)."]}